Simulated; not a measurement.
{"formula": "MnZr6Cl15", "space_group": "Im-3m", "property": "magnetic ordering temperature, exchange couplings and magnons", "method": {"name": "r²SCAN linear response, with a classical Monte Carlo", "program": "The DFT code and UppASD 6.0.2", "known_error": "Our tests had too few crystals with such spins to give its error, but a weak ferromagnet's temperature can be over ten times too high."}, "notes": ["These values belong to the calculated collinear order, which may well not be the real one, and another order would have others.", "The spins are turned slightly, with all the electrons free to relax, and the energy is mapped on E = −Σ J e·e over pairs of unit vectors, so a positive J favours parallel spins.", "The response is on a k-mesh of 64 points, with 232 empty bands and a smearing of 0.05 eV.", "The model leaves out anisotropy, which can hold a collinear order against a small gain.", "The Curie–Weiss temperature is much rougher than an ordering temperature, and can have the wrong sign where couplings compete.", "A coupling's neighbours are the number of such pairs that an atom of its first site has, on average.", "The remaining notes are on the crystal's structure and ground state.", "Without a U, r²SCAN+rVV10 can turn an insulating oxide or halide with moments into a metal.", "r²SCAN+rVV10 can give a metal moments that are too large, or that the real one lacks, and can choose the wrong order."], "caution": "Some of these results are doubtful; see the notes after them.", "values": {"curie_temperature_K": null, "mean_field_temperature_K": null, "curie_weiss_temperature_K": 156, "model_keeps_the_order": false, "magnon_bandwidth_meV": null, "mean_spins_with_what_they_induce_μB": {"Mn": 0.25, "Zr": 0.37}, "chief_couplings": [{"pair": "Mn–Zr", "distance_Å": 2.45, "neighbours": 6, "spins": "opposed", "J_meV": -4.2}, {"pair": "Zr–Zr", "distance_Å": 3.46, "neighbours": 1.33, "spins": "parallel", "J_meV": 13.3}, {"pair": "Zr–Zr", "distance_Å": 3.46, "neighbours": 2.67, "spins": "parallel", "J_meV": 8.6}, {"pair": "Zr–Zr", "distance_Å": 4.9, "neighbours": 0.667, "spins": "parallel", "J_meV": 14.5}, {"pair": "Zr–Zr", "distance_Å": 4.9, "neighbours": 0.333, "spins": "parallel", "J_meV": 8.0}, {"pair": "Zr–Zr", "distance_Å": 8.12, "neighbours": 2.67, "spins": "parallel", "J_meV": -0.33}, {"pair": "Zr–Zr", "distance_Å": 8.12, "neighbours": 2.67, "spins": "parallel", "J_meV": -0.22}, {"pair": "Zr–Zr", "distance_Å": 8.12, "neighbours": 2.67, "spins": "parallel", "J_meV": -0.08}]}, "structure": {"cell": {"a": 10.191}, "sites": [["Mn", "2a", 0, 0, 0], ["Zr", "12e", 0.2403, 0, 0], ["Cl", "6b", 0, 0.5, 0.5], ["Cl", "24h", 0, 0.2498, 0.2498]], "relaxed_in": "r²SCAN+rVV10", "starting_structure": "a guess, made by putting other elements into another crystal's structure, and relaxing or resizing it with learned potentials"}, "ground_state": {"method": "r²SCAN+rVV10", "program": "dft", "energy_above_hull_meV_per_atom": 41, "magnetic_order": "ferrimagnetic", "kind_of_order_is_decided_in_this_method": false}, "notes_on_the_results": {"notes": ["No d or f shell in it has a moment of over 0.25 μB, so the model takes the atoms with the largest moments for its spins. Such moments needn't act as rigid spins, so its temperatures may be far off.", "An oxide or a halide without a gap is often a false metal, whose couplings can be far from the real crystal's.", "In this calculation it is a metal.", "All of one atom's couplings add up to: Mn +25.8, Zr +54.8 meV. In such a sum each counts as positive where it favours this order. The model fades them out between 7 and 14 Å, and each sum is of the faded ones, though the chief couplings are given whole. Pairs that the crystal's symmetry relates have different couplings in this order, which no Heisenberg model on a rigid lattice would give. One cause may be that the order strains the cell, so that the pairs' lengths differ from those listed by up to 0.16 Å. The couplings are therefore averaged, and then add up to: Mn +25.8, Zr +54.8 meV. In the model, parallel spins lie 7.4 meV per spin above this order, with the structure held.", "Cooled in UppASD, the model ends in a spiral or canted state, 2.2 meV per spin below this order. That gain is 7.9% of the cooled state's energy. In that state the Zr–Zr pairs at 8.12 Å that are parallel in this order have a mean cosine of −1.00, and the Zr–Zr pairs at 10.19 Å that are parallel in this order have a mean cosine of −1.00. That is for the averaged couplings. With those that were calculated, a small turn lowers this order's energy markedly, so a canted state or another order may lie lower.", "In a classical Monte Carlo (UppASD) the cooled state orders at 38 K, against 223 K in mean field. Since that state isn't the collinear order that was calculated, neither of its temperatures is given as a value. Moments this small change their size as they turn, which the model leaves out, so the temperatures may be wrong by a factor of two or more. In a ferrimagnet the Curie–Weiss temperature describes only the susceptibility far above the transition, and says little about the transition itself.", "The remaining notes are on the crystal's structure and ground state.", "The magnetic order is undecided, since the lowest states are too close to rank with confidence.", "A distortion to a lower symmetry strains the crystal by up to 1.4% and shifts atoms by up to 0.04 Å, which is averaged out in the structure that is given."]}, "run_times": {"this_property": ["r²SCAN single point (22 atoms, 3×3×3 k-mesh, spin-polarised, light settings): 32 s on 4 vCPUs (Intel Xeon).", "r²SCAN single point with exchange couplings (22 atoms, 4×4×4 k-mesh, spin-polarised): 20 min on 16 vCPUs (Intel Xeon).", "UppASD, classical Heisenberg Monte Carlo temperature scan with the model's ground state (7 spins and 485 couplings per cell, supercells of some thousands of spins): 14 s on 16 vCPUs (Intel Xeon).", "Together these used 5.3 vCPU-hours."]}}